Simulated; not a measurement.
{"series": "Pairs of a vacancy of Mg with a defect on a site of O in rock-salt MgO, at the charge 0", "what_changes": "the partner", "about": "These values are gathered from the members' own records, and the series may have further members that aren't given here. A pair of members is compared in the methods that have both. The methods disagree on it if two put it in opposite orders, each by more than any stated margin, and it's otherwise too close to tell if one is within that margin. Signs are counted likewise. A percentage is null where the mean size is within the margin. Agreement between methods doesn't show that they're right.", "quantities": [{"quantity": "the relaxation volume, in Å³", "methods_and_checks": ["Plane-wave PAW DFT, from supercells' stresses, with each method on its own lattice. Against measurements, and as a share of their mean size, HSE06 missed the volumes of 12 dopants in Si, Ge, GaAs and diamond by 20% on average, the pressure shifts of 16 levels in Si, Ge, GaAs and InP by 19%, and the traceless dipoles of 6 defects in Si and diamond by 26%, with every clear sign right. Most of those levels' shifts are largely the band's own. No other host was checked, and so no oxide or nitride."], "members": [{"member": "F on a site of O", "HSE06": 2.0, "DD-r²SCAN": 1.9, "HSEsol": 1.6}, {"member": "a vacancy of O", "HSE06": 4.0, "DD-r²SCAN": 3.8, "r²SCAN": 3.8}], "agreement": {"margin": 0.7, "all methods": {"on_each_member's_sign": {"agree": 2, "disagree": 0}, "on_each_pair's_order": {"agree": 1, "disagree": 0}}, "DD-r²SCAN against HSE06": {"on_each_member's_sign": {"agree": 2, "disagree": 0}, "on_each_pair's_order": {"agree": 1, "disagree": 0}, "mean_difference": -0.15, "mean_absolute_difference_as_percent_of_the_mean_size": 5.0, "mean_absolute_difference_in_changes_between_members_as_percent_of_their_mean_size": 5.0}}}]}